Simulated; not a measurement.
{"series": "Single impacts of Ar at 25 eV on Ge(100), along the normal, aimed at a point 0.1 Å from the highest atom of the first element in the host's formula", "what_changes": "the surface's ending or coverage, and with it the atoms at the aim", "about": "These values are gathered from the members' own records, and the series may have further members that aren't given here. A pair of members is compared in the methods that have both. The methods disagree on it if two put it in opposite orders, each by more than any stated margin, and it's otherwise too close to tell if one is within that margin. Signs are counted likewise. A percentage is null where the mean size is within the margin. Agreement between methods doesn't show that they're right.", "quantities": [{"quantity": "the share of its energy that the projectile takes away, in %", "methods_and_checks": ["Each value is from one trajectory of a neutral atom into a slab at rest, by Born–Oppenheimer dynamics in VASP in the functional that is named. It hasn't been checked against measurements. The periodic cells are small, which can change what leaves and the damage. Such cells were tested against much larger ones with Ar, on a learned potential. Where either cell lost an atom off its top, both lost as many in about 70%. The counts of broken bonds differed by 28% of their mean. Bonds are judged by distance."], "members": [{"member": "Ge(100)-(2×1), with one Cl on each dimer atom", "note": "In r²SCAN: The Ar is reflected, and keeps 0.31 eV (1.2% of its energy). Nothing else leaves within 495 fs. Once relaxed, atoms of the slab that have moved by over 1 Å: 2 Ge and 5 Cl (the deepest began 4.2 Å beneath the host's top). The furthest move is 9.23 Å. Bonds between its remaining atoms that are broken: 4 Ge–Ge and 3 Ge–Cl. New ones: 4 Ge–Cl and 1 Ge–Ge (2.19 to 2.63 Å). Its own record lists a doubt.", "r²SCAN": 1.2}, {"member": "bare Ge(100), with buckled dimers (p(2×2))", "note": "In r²SCAN: The Ar is reflected, and keeps 1.89 eV (7.6% of its energy). Nothing else leaves within 509 fs. The impact reaches the slab's back, so the slab wasn't relaxed. Its own record lists a doubt.", "r²SCAN": 7.6}]}, {"quantity": "the projectile's greatest depth beneath the top layer of Ge atoms, in Å", "methods_and_checks": ["Each value is from one trajectory of a neutral atom into a slab at rest, by Born–Oppenheimer dynamics in VASP in the functional that is named. It hasn't been checked against measurements. That layer's height is the one above which the slab at rest has about one such atom per 30 Å²."], "members": [{"member": "Ge(100)-(2×1), with one Cl on each dimer atom", "note": "Its highest Ge, which is bonded to 3 Ge and 1 Cl, lies 0.0 Å above that layer, and its highest atom of any kind 2.0 Å. Its own record lists a doubt.", "r²SCAN": -2.27}, {"member": "bare Ge(100), with buckled dimers (p(2×2))", "note": "Its highest Ge, which is bonded to 3 Ge, lies 0.8 Å above that layer, and its highest atom of any kind 0.8 Å. Its own record lists a doubt."}]}, {"quantity": "the greatest kinetic energy of any of the slab's atoms, in eV", "methods_and_checks": ["Each value is from one trajectory of a neutral atom into a slab at rest, by Born–Oppenheimer dynamics in VASP in the functional that is named. It hasn't been checked against measurements."], "members": [{"member": "Ge(100)-(2×1), with one Cl on each dimer atom", "note": "Its own record lists a doubt.", "r²SCAN": 16.31}, {"member": "bare Ge(100), with buckled dimers (p(2×2))", "note": "Its own record lists a doubt.", "r²SCAN": 20.29}]}, {"quantity": "the potential energy at the step with the greatest force on the projectile, in eV", "methods_and_checks": ["Single points in VASP on structures from one r²SCAN trajectory for each member, counted from the slab at rest and the projectile far away. All the methods share those structures, and what an impact leaves is partly chance, so their agreement doesn't make a jump between members a trend. No such energy has been checked against a measurement."], "members": [{"member": "Ge(100)-(2×1), with one Cl on each dimer atom", "note": "Its own record lists a doubt.", "r²SCAN": 11.62, "r²SCAN+rVV10": 11.5, "PBEsol": 10.84, "RPBE": 11.74}, {"member": "bare Ge(100), with buckled dimers (p(2×2))", "note": "Its own record lists a doubt.", "r²SCAN": 15.85, "r²SCAN+rVV10": 15.7, "PBEsol": 15.14, "RPBE": 16.3}], "agreement": {"margin": 0.2, "all methods": {"on_each_member's_sign": {"agree": 2, "disagree": 0}, "on_each_pair's_order": {"agree": 1, "disagree": 0}}, "r²SCAN+rVV10 against r²SCAN": {"on_each_member's_sign": {"agree": 2, "disagree": 0}, "on_each_pair's_order": {"agree": 1, "disagree": 0}, "mean_difference": -0.135, "mean_absolute_difference_as_percent_of_the_mean_size": 1.0, "mean_absolute_difference_in_changes_between_members_as_percent_of_their_mean_size": 0.7}, "PBEsol against r²SCAN": {"on_each_member's_sign": {"agree": 2, "disagree": 0}, "on_each_pair's_order": {"agree": 1, "disagree": 0}, "mean_difference": -0.745, "mean_absolute_difference_as_percent_of_the_mean_size": 5.4, "mean_absolute_difference_in_changes_between_members_as_percent_of_their_mean_size": 1.7}, "RPBE against r²SCAN": {"on_each_member's_sign": {"agree": 2, "disagree": 0}, "on_each_pair's_order": {"agree": 1, "disagree": 0}, "mean_difference": 0.285, "mean_absolute_difference_as_percent_of_the_mean_size": 2.1, "mean_absolute_difference_in_changes_between_members_as_percent_of_their_mean_size": 7.8}}}]}